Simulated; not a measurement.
{"material": "Pbcn BiVO₄(010) on I-43d Bi₄Si₃O₁₂(100)", "family": "junctions of semiconductors and insulators", "design": {"substrate": "Bi4Si3O12", "film": "BiVO4 Pbcn", "fit": 1}, "method": "One abrupt interface between two stoichiometric slabs in vacuum, at 0 K, with the film strained to the substrate. Indices are on the axes of each space group's standard setting. Each crystal was relaxed beforehand in r²SCAN+rVV10 in VASP. The learned potential PET-MAD ranked its faces and endings, and with D3 chose the arrangement, and but for magnetic metals and some other magnets set the film's thinning and inner displacements and each slab's far face, which DFT holds as they are. r²SCAN+rVV10 in our DFT code (PAW, 480 eV, dipole correction) relaxed up to 6 Å on each side of the interface, and the same atoms of each slab alone, for up to three pairs of endings. The values are those of the pair with the highest work of separation less the cost of its two cuts, which is the potential's less what the bare slabs gain in DFT. Band edges are those of the unstrained bulk crystals in HSE06, plus any spin–orbit shift, lined up by the atoms' potentials in each slab's middle, and followed to the interface along any field there. The spin–orbit shifts of Bi₄Si₃O₁₂ and BiVO₄ are HSE06's own, on that build. They're how far the whole zone's edges move, against the mean potential, when the coupling is turned on.", "check_against_measurements": {"summary": "The valence offsets were compared with published measurements on 103 pairs, whatever face was measured, and the conduction offsets on 40, many of them derived from measured gaps. They were 0.91 and 0.93 eV off (root mean square). Half of the valence offsets were within 0.38 eV, but 19 missed by over 1 eV, and the worst by 3.9 eV. Sorted afterwards, those with a face that is said to be made neutral by a partly filled plane, or with a warning of a field, did no better than predicting no change, and those with a gap of over 6 eV were about 1.2 eV off. The work and the dipole are unchecked. About a fifth of the library was added after this comparison: most of its magnets, ordered alloys and semimetals, every crystal of over 24 atoms, and those with Pr, Nd or a noble gas.", "properties": {"valence offset": {"bar": "missed, with a mean error in a change of 0.92 eV, against a bar of 0.35 and 1.76 for predicting no change", "least_change_taken_as_resolved": "0.95 eV"}, "conduction offset": {"bar": "missed, with a mean error in a change of 0.70 eV, against a bar of 0.35 and 1.42 for predicting no change", "least_change_taken_as_resolved": "0.95 eV"}}}, "warnings": ["Only those faces of Bi₄Si₃O₁₂ that have small cells were tried, so it may have one of lower energy.", "Nothing tests how far the two crystals would react in time, or whether this interface could be grown. Other faces, endings or oxygen contents can give very different values."], "caution": "Some of these results are doubtful; see the notes after them.", "substrate": {"formula": "Bi4Si3O12", "space_group": "I-43d", "lattice_lengths_A": [10.239, 10.239, 10.239], "face": "(100)", "cells_in_the_ending": 1, "outer_planes_before_relaxing": "O, O at 0.6 Å, Si at 1.2 Å, O₃ at 1.7 Å (the cut goes through a plane of Si₂, and leaves it partly filled, with Si)", "on_the_relaxed_bare_face": "each element's outermost atom lies at a depth of 0.0 Å for O, 1.1 Å for Si and 1.4 Å for Bi", "hse06_gap_eV": 4.69, "r2scan_rvv10_gap_without_spin_orbit_coupling_eV": 4.54, "spin_orbit_coupling_included": true, "bare_ionisation_energy_eV": 7.49, "bare_electron_affinity_eV": 2.79}, "film": {"formula": "BiVO4", "space_group": "Pbcn", "lattice_lengths_A": [5.014, 11.925, 5.257], "face": "(010)", "cells_in_the_ending": 1, "outer_planes_before_relaxing": "O₂, BiV at 1.0 Å, O₂ at 1.9 Å, O₂ at 2.7 Å", "on_the_relaxed_bare_face": "each element's outermost atom lies at a depth of 0.0 Å for O, 1.0 Å for Bi and 1.0 Å for V", "note": "The lattice lengths are the unstrained crystal's, and the bare levels the strained film's.", "hse06_gap_eV": 3.38, "r2scan_rvv10_gap_without_spin_orbit_coupling_eV": 2.7, "spin_orbit_coupling_included": true, "bare_ionisation_energy_eV": 8.1, "bare_electron_affinity_eV": 4.71}, "fit": "4 cells of BiVO₄(010) on 1 of Bi₄Si₃O₁₂(100), with [100] along [001], in 104.8 Å² and 344 atoms; the film is strained by +2.1% and −2.6% in the plane and +0.1% along its normal", "values": {"valence_offset_eV": -0.03, "conduction_offset_eV": -1.34, "work_of_separation_J_per_m2": 0.67, "shortest_distance_across_A": 1.99, "interface_dipole_eV": 0.58, "alignment": "between types I and II, as the two valence edges are nearly level"}, "standard_errors": {}, "definitions": {"valence_offset_eV": "The film's valence edge less the substrate's.", "conduction_offset_eV": "The film's conduction edge less the substrate's.", "work_of_separation_J_per_m2": "The energy to part the interface into two relaxed slabs, with the film still strained.", "shortest_distance_across_A": "The shortest distance between an atom of the substrate and one of the film.", "interface_dipole_eV": "How far joining raises the film's levels against the substrate's, from where a common vacuum level puts them."}, "search": ["the learned potential PET-MAD, with D3's dispersion, relaxed 32 placings, and has a work of separation of 0.64 J/m² for this one", "Bi₄Si₃O₁₂ ends, before relaxing and in one cell of its face, in O, O at 0.6 Å, Si at 1.2 Å, O₃ at 1.7 Å (the cut goes through a plane of Si₂, and leaves it partly filled, with Si)", "BiVO₄ ends, before relaxing and in one cell of its face, in O₂, BiV at 1.0 Å, O₂ at 1.9 Å, O₂ at 2.7 Å"], "other_endings": [], "bonding": "shortest distance across 1.99 Å (V–O, the film's atom first); contacts within 1.17 times their covalent radii and 0.7 Å of both atoms' shortest: V–O 1.0 per nm² at 1.99 Å, O–Bi 2.9 per nm² at 2.16–2.47 Å, Bi–O 2.9 per nm² at 2.21–2.50 Å", "structure": {"cell_A": [[10.239, 0.0, 0.0], [0.0, 10.239, 0.0], [0.0, 0.0, 60.48]], "symbols": "O O Si O O O Bi Bi O Si O O Bi Bi O O O O Si Si O O O O Bi Bi O O Si O O Bi Bi O O O O Si Si O O O O Bi Bi O O Si O O Bi Bi O O O O Si Si O O O O Bi Bi O O Si O O Bi Bi O O O O Si Si O O O O Bi Bi O O Si O O Bi Bi O O O O Si Si O O O O Bi Bi O O Si O O Bi Bi O O O O Si Si O O O O Bi Bi O O Si O O Bi Bi O O O O Si Si O O O O Bi Bi O O Si O Bi Bi O O O Si O O O O Bi V O O O O V Bi O O O O Bi V O O O O V Bi O O O O Bi V O O O O V Bi O O O O Bi V O O O O V Bi O O O O Bi V O O O O V Bi O O O O Bi V O O O O V Bi O O O O Bi V O O O O V Bi O O O O Bi V O O O O V Bi O O O O Bi V O O O O V Bi O O O O Bi V O O O O V Bi O O O O Bi V O O O O V Bi O O O O Bi V O O O O V Bi O O O O Bi V O O O O V Bi O O O O Bi V O O O O V Bi O O O O Bi V O O O O V Bi O O O O Bi V O O O O V Bi O O", "substrate_atoms": 152, "positions_from_the_learned_potential_A": [[3.49, 2.33, 7.88], [5.06, 0.03, 7.92], [4.61, 1.43, 8.58], [4.05, 5.01, 9.02], [1.18, 4.82, 9.14], [3.74, 0.78, 9.89], [1.82, 2.1, 9.39], [3.84, 8.92, 9.14], [5.82, 2.28, 9.33], [2.65, 5.07, 9.82], [5.63, 8.19, 9.78], [9.8, 1.55, 9.78], [9.57, 5.41, 10.51], [5.77, 4.24, 10.13], [7.5, 6.41, 10.46], [8.19, 3.72, 10.14], [2.71, 3.66, 10.78], [2.65, 6.43, 10.69], [9.01, 2.44, 10.81], [6.51, 7.58, 10.99], [1.73, 1.22, 11.57], [3.14, 9.02, 11.4], [7.3, 8.87, 11.68], [8.12, 1.49, 11.8], [9.4, 9.43, 11.88], [5.98, 0.85, 11.82], [10.0, 3.43, 11.79], [5.53, 6.95, 12.16], [2.54, 0.01, 12.28], [5.63, 3.02, 12.26], [9.67, 7.29, 12.32], [1.87, 3.36, 12.79], [3.34, 6.97, 12.62], [3.84, 4.78, 13.05], [1.18, 5.47, 12.92], [1.36, 9.54, 13.21], [3.79, 0.63, 13.15], [0.01, 6.4, 13.56], [5.08, 3.88, 13.55], [8.9, 9.62, 13.93], [6.46, 0.61, 13.93], [9.02, 5.5, 14.16], [6.34, 4.73, 14.16], [6.85, 6.85, 14.38], [8.51, 3.39, 14.38], [0.61, 7.29, 14.77], [4.51, 2.95, 14.77], [7.68, 0.0, 14.83], [0.39, 3.17, 14.89], [4.73, 7.06, 14.89], [4.29, 0.83, 15.28], [0.83, 9.41, 15.28], [2.17, 1.34, 15.49], [2.95, 8.9, 15.49], [7.06, 9.02, 15.72], [8.29, 1.22, 15.72], [3.84, 7.68, 16.11], [1.28, 2.56, 16.11], [7.06, 6.34, 16.49], [8.29, 3.9, 16.49], [2.17, 3.78, 16.72], [2.95, 6.46, 16.72], [4.29, 4.29, 16.94], [0.83, 5.95, 16.94], [4.73, 8.29, 17.33], [0.39, 1.95, 17.33], [7.68, 5.12, 17.39], [0.61, 8.06, 17.45], [4.51, 2.17, 17.45], [6.85, 8.51, 17.84], [8.51, 1.73, 17.84], [9.02, 9.85, 18.05], [6.34, 0.39, 18.05], [6.46, 4.51, 18.28], [8.9, 5.73, 18.28], [5.12, 1.28, 18.67], [10.24, 8.96, 18.67], [3.78, 4.51, 19.05], [1.34, 5.73, 19.05], [3.9, 0.39, 19.28], [1.22, 9.85, 19.28], [1.73, 1.73, 19.5], [3.39, 8.51, 19.5], [5.73, 2.17, 19.89], [9.62, 8.06, 19.89], [2.56, 5.12, 19.95], [5.5, 8.29, 20.01], [9.85, 1.95, 20.01], [9.41, 5.95, 20.4], [5.95, 4.29, 20.4], [7.29, 6.46, 20.61], [8.06, 3.78, 20.61], [1.95, 3.9, 20.84], [3.17, 6.34, 20.84], [8.96, 2.56, 21.23], [6.4, 7.68, 21.23], [1.95, 1.22, 21.61], [3.17, 9.02, 21.61], [7.29, 8.9, 21.84], [8.06, 1.34, 21.84], [9.41, 9.41, 22.06], [5.95, 0.83, 22.06], [9.85, 3.17, 22.45], [5.5, 7.06, 22.45], [2.56, 0.0, 22.51], [5.73, 2.95, 22.57], [9.62, 7.29, 22.57], [1.73, 3.39, 22.96], [3.39, 6.85, 22.96], [3.9, 4.73, 23.17], [1.22, 5.5, 23.17], [1.35, 9.62, 23.39], [3.78, 0.62, 23.41], [0.01, 6.4, 23.8], [5.12, 3.83, 23.8], [8.95, 9.86, 24.15], [6.36, 0.42, 24.16], [9.0, 5.52, 24.37], [6.39, 4.7, 24.33], [6.78, 6.81, 24.48], [8.62, 3.44, 24.68], [0.55, 7.3, 25.05], [4.56, 2.96, 25.05], [7.64, 10.21, 25.06], [0.55, 3.45, 25.23], [4.69, 7.12, 25.0], [4.26, 0.86, 25.46], [0.82, 9.43, 25.53], [2.2, 1.45, 25.66], [2.92, 8.88, 25.66], [7.25, 8.83, 25.84], [7.92, 1.23, 26.05], [3.91, 7.76, 26.29], [1.37, 2.64, 26.41], [6.53, 6.16, 26.76], [8.27, 3.94, 26.77], [2.3, 3.65, 27.31], [3.18, 6.47, 27.04], [4.21, 4.65, 27.59], [0.67, 6.09, 27.44], [4.87, 8.58, 27.28], [0.31, 1.85, 27.32], [7.64, 5.19, 27.59], [0.77, 8.18, 27.65], [6.85, 8.14, 27.85], [8.66, 1.65, 28.04], [9.0, 9.75, 27.94], [6.78, 4.63, 28.83], [8.76, 6.35, 27.82], [10.21, 9.05, 28.79], [1.03, 10.09, 29.41], [9.59, 8.1, 29.99], [3.0, 2.68, 52.6], [1.47, 4.89, 52.6], [9.94, 6.34, 51.64], [2.25, 3.79, 51.64], [3.56, 4.67, 50.75], [0.97, 2.91, 50.72], [0.92, 5.51, 49.89], [3.59, 7.19, 49.88], [2.25, 6.36, 49.07], [9.94, 3.79, 48.92], [1.56, 7.46, 48.02], [2.94, 5.24, 48.02], [0.38, 4.91, 46.67], [4.12, 2.68, 46.67], [2.25, 6.36, 45.79], [9.93, 3.8, 45.61], [1.0, 2.96, 44.76], [3.5, 4.62, 44.77], [3.5, 7.18, 43.95], [1.0, 5.52, 43.96], [9.93, 6.36, 43.11], [2.24, 3.79, 42.92], [4.12, 5.24, 42.05], [0.38, 7.47, 42.05], [3.04, 2.76, 40.7], [1.46, 4.82, 40.7], [9.93, 6.35, 39.83], [2.25, 3.79, 39.62], [3.52, 4.71, 38.78], [0.98, 2.87, 38.78], [0.98, 5.43, 38.0], [3.52, 7.27, 38.0], [2.25, 6.35, 37.16], [9.94, 3.79, 36.96], [1.46, 7.38, 36.08], [3.04, 5.32, 36.08], [0.38, 4.9, 34.72], [4.01, 2.71, 34.75], [2.17, 6.32, 33.87], [9.85, 3.75, 33.72], [1.09, 2.99, 32.95], [3.43, 4.63, 32.8], [3.64, 7.05, 31.74], [0.82, 5.51, 32.05], [10.01, 6.34, 30.84], [2.09, 3.82, 31.16], [3.9, 5.12, 29.68], [1.03, 6.23, 29.59], [3.0, 7.79, 52.6], [1.47, 10.01, 52.6], [9.94, 1.22, 51.64], [2.25, 8.91, 51.64], [3.56, 9.79, 50.75], [0.97, 8.03, 50.72], [0.92, 0.39, 49.89], [3.59, 2.07, 49.88], [2.25, 1.24, 49.07], [9.94, 8.91, 48.92], [1.56, 2.34, 48.02], [2.94, 0.12, 48.02], [0.38, 10.02, 46.67], [4.12, 7.8, 46.67], [2.25, 1.24, 45.79], [9.93, 8.92, 45.61], [1.0, 8.08, 44.76], [3.5, 9.74, 44.77], [3.5, 2.06, 43.95], [1.0, 0.4, 43.96], [9.93, 1.24, 43.11], [2.24, 8.91, 42.92], [4.12, 0.12, 42.05], [0.38, 2.35, 42.05], [3.04, 7.88, 40.7], [1.46, 9.94, 40.7], [9.93, 1.23, 39.83], [2.25, 8.91, 39.62], [3.52, 9.83, 38.78], [0.98, 7.99, 38.78], [0.98, 0.31, 38.0], [3.52, 2.15, 38.0], [2.25, 1.23, 37.16], [9.94, 8.91, 36.96], [1.46, 2.26, 36.08], [3.04, 0.2, 36.08], [0.42, 9.94, 34.74], [4.06, 7.79, 34.67], [2.27, 1.22, 33.88], [9.97, 8.83, 33.69], [1.05, 8.07, 32.87], [3.57, 9.76, 32.83], [3.48, 2.09, 32.0], [1.03, 0.41, 32.02], [9.91, 1.33, 31.25], [2.34, 9.16, 30.92], [4.05, 0.13, 30.16], [0.21, 2.57, 30.26], [8.12, 2.68, 52.6], [6.59, 4.89, 52.6], [4.82, 6.34, 51.64], [7.37, 3.79, 51.64], [8.68, 4.67, 50.75], [6.09, 2.91, 50.72], [6.04, 5.51, 49.89], [8.71, 7.19, 49.88], [7.37, 6.36, 49.07], [4.82, 3.79, 48.92], [6.67, 7.46, 48.02], [8.06, 5.24, 48.02], [5.5, 4.91, 46.67], [9.24, 2.68, 46.67], [7.37, 6.36, 45.79], [4.81, 3.8, 45.61], [6.11, 2.96, 44.76], [8.61, 4.62, 44.77], [8.62, 7.18, 43.95], [6.12, 5.52, 43.96], [4.81, 6.36, 43.11], [7.36, 3.79, 42.92], [9.24, 5.24, 42.05], [5.5, 7.47, 42.05], [8.16, 2.76, 40.7], [6.58, 4.82, 40.7], [4.81, 6.35, 39.83], [7.37, 3.79, 39.62], [8.64, 4.71, 38.78], [6.1, 2.87, 38.78], [6.1, 5.43, 38.0], [8.64, 7.27, 38.0], [7.37, 6.35, 37.16], [4.82, 3.79, 36.96], [6.58, 7.38, 36.08], [8.16, 5.32, 36.08], [5.5, 4.88, 34.67], [9.21, 2.72, 34.89], [7.5, 6.35, 33.86], [4.74, 3.78, 33.67], [6.03, 2.92, 32.86], [8.48, 4.56, 33.0], [8.74, 7.15, 32.09], [6.03, 5.41, 31.68], [4.76, 6.26, 30.76], [7.22, 3.81, 30.9], [9.02, 5.16, 30.3], [5.51, 7.39, 29.82], [8.12, 7.79, 52.6], [6.59, 10.01, 52.6], [4.82, 1.22, 51.64], [7.37, 8.91, 51.64], [8.68, 9.79, 50.75], [6.09, 8.03, 50.72], [6.04, 0.39, 49.89], [8.71, 2.07, 49.88], [7.37, 1.24, 49.07], [4.82, 8.91, 48.92], [6.67, 2.34, 48.02], [8.06, 0.12, 48.02], [5.5, 10.02, 46.67], [9.24, 7.8, 46.67], [7.37, 1.24, 45.79], [4.81, 8.92, 45.61], [6.11, 8.08, 44.76], [8.61, 9.74, 44.77], [8.62, 2.06, 43.95], [6.12, 0.4, 43.96], [4.81, 1.24, 43.11], [7.36, 8.91, 42.92], [9.24, 0.12, 42.05], [5.5, 2.35, 42.05], [8.16, 7.88, 40.7], [6.58, 9.94, 40.7], [4.81, 1.23, 39.83], [7.37, 8.91, 39.62], [8.64, 9.83, 38.78], [6.1, 7.99, 38.78], [6.1, 0.31, 38.0], [8.64, 2.15, 38.0], [7.37, 1.23, 37.16], [4.82, 8.91, 36.96], [6.58, 2.26, 36.08], [8.16, 0.2, 36.08], [5.57, 9.96, 34.74], [9.22, 7.75, 34.77], [7.33, 1.26, 33.87], [4.85, 8.88, 33.67], [6.15, 8.04, 32.83], [8.63, 9.72, 32.88], [8.91, 2.14, 32.41], [6.15, 0.44, 31.99], [4.82, 1.27, 31.15], [7.57, 8.83, 31.21], [8.71, 0.54, 30.35], [5.47, 2.4, 30.1]], "relaxed_positions_A": [[3.49, 2.33, 7.88], [5.06, 0.03, 7.92], [4.61, 1.43, 8.58], [4.05, 5.01, 9.02], [1.18, 4.82, 9.14], [3.74, 0.78, 9.89], [1.82, 2.1, 9.39], [3.84, 8.92, 9.14], [5.82, 2.28, 9.33], [2.65, 5.07, 9.82], [5.63, 8.19, 9.78], [9.8, 1.55, 9.78], [9.57, 5.41, 10.51], [5.77, 4.24, 10.13], [7.5, 6.41, 10.46], [8.19, 3.72, 10.14], [2.71, 3.66, 10.78], [2.65, 6.43, 10.69], [9.01, 2.44, 10.81], [6.51, 7.58, 10.99], [1.73, 1.22, 11.57], [3.14, 9.02, 11.4], [7.3, 8.87, 11.68], [8.12, 1.49, 11.8], [9.4, 9.43, 11.88], [5.98, 0.85, 11.82], [10.0, 3.43, 11.79], [5.53, 6.95, 12.16], [2.54, 0.01, 12.28], [5.63, 3.02, 12.26], [9.67, 7.29, 12.32], [1.87, 3.36, 12.79], [3.34, 6.97, 12.62], [3.84, 4.78, 13.05], [1.18, 5.47, 12.92], [1.36, 9.54, 13.21], [3.79, 0.63, 13.15], [0.01, 6.4, 13.56], [5.08, 3.88, 13.55], [8.9, 9.62, 13.93], [6.46, 0.61, 13.93], [9.02, 5.5, 14.16], [6.34, 4.73, 14.16], [6.85, 6.85, 14.38], [8.51, 3.39, 14.38], [0.61, 7.29, 14.77], [4.51, 2.95, 14.77], [7.68, 0.0, 14.83], [0.39, 3.17, 14.89], [4.73, 7.06, 14.89], [4.29, 0.83, 15.28], [0.83, 9.41, 15.28], [2.17, 1.34, 15.49], [2.95, 8.9, 15.49], [7.06, 9.02, 15.72], [8.29, 1.22, 15.72], [3.84, 7.68, 16.11], [1.28, 2.56, 16.11], [7.06, 6.34, 16.49], [8.29, 3.9, 16.49], [2.17, 3.78, 16.72], [2.95, 6.46, 16.72], [4.29, 4.29, 16.94], [0.83, 5.95, 16.94], [4.73, 8.29, 17.33], [0.39, 1.95, 17.33], [7.68, 5.12, 17.39], [0.61, 8.06, 17.45], [4.51, 2.17, 17.45], [6.85, 8.51, 17.84], [8.51, 1.73, 17.84], [9.02, 9.85, 18.05], [6.34, 0.39, 18.05], [6.46, 4.51, 18.28], [8.9, 5.73, 18.28], [5.12, 1.28, 18.67], [10.24, 8.96, 18.67], [3.78, 4.51, 19.05], [1.34, 5.73, 19.05], [3.9, 0.39, 19.28], [1.22, 9.85, 19.28], [1.73, 1.73, 19.5], [3.39, 8.51, 19.5], [5.73, 2.17, 19.89], [9.62, 8.06, 19.89], [2.56, 5.12, 19.95], [5.5, 8.29, 20.01], [9.85, 1.95, 20.01], [9.41, 5.95, 20.4], [5.95, 4.29, 20.4], [7.29, 6.46, 20.61], [8.06, 3.78, 20.61], [1.95, 3.9, 20.84], [3.17, 6.34, 20.84], [8.96, 2.56, 21.23], [6.4, 7.68, 21.23], [1.95, 1.22, 21.61], [3.17, 9.02, 21.61], [7.29, 8.9, 21.84], [8.06, 1.34, 21.84], [9.41, 9.41, 22.06], [5.95, 0.83, 22.06], [9.85, 3.17, 22.45], [5.5, 7.06, 22.45], [2.56, 0.0, 22.51], [5.73, 2.95, 22.57], [9.62, 7.29, 22.57], [1.73, 3.39, 22.96], [3.39, 6.85, 22.96], [3.9, 4.73, 23.17], [1.22, 5.5, 23.17], [1.35, 9.61, 23.39], [3.77, 0.62, 23.41], [0.01, 6.4, 23.8], [5.12, 3.83, 23.8], [8.95, 9.86, 24.15], [6.35, 0.42, 24.16], [9.0, 5.52, 24.37], [6.39, 4.71, 24.32], [6.78, 6.81, 24.48], [8.63, 3.44, 24.68], [0.56, 7.3, 25.04], [4.57, 2.96, 25.05], [7.64, 10.21, 25.05], [0.55, 3.45, 25.23], [4.7, 7.11, 25.0], [4.26, 0.86, 25.47], [0.83, 9.41, 25.53], [2.2, 1.46, 25.64], [2.93, 8.88, 25.65], [7.25, 8.83, 25.83], [7.92, 1.22, 26.05], [3.92, 7.76, 26.29], [1.37, 2.64, 26.41], [6.53, 6.16, 26.75], [8.28, 3.94, 26.77], [2.31, 3.66, 27.29], [3.19, 6.48, 27.05], [4.22, 4.65, 27.58], [0.67, 6.08, 27.46], [4.89, 8.59, 27.27], [0.32, 1.85, 27.33], [7.64, 5.19, 27.58], [0.78, 8.17, 27.65], [6.86, 8.14, 27.84], [8.66, 1.64, 28.04], [9.0, 9.75, 27.94], [6.77, 4.62, 28.81], [8.76, 6.35, 27.83], [10.22, 9.05, 28.79], [1.03, 10.1, 29.4], [9.61, 8.1, 29.99], [3.0, 2.68, 52.6], [1.47, 4.89, 52.6], [9.94, 6.34, 51.64], [2.25, 3.79, 51.64], [3.55, 4.67, 50.75], [0.97, 2.91, 50.72], [0.92, 5.51, 49.89], [3.59, 7.19, 49.88], [2.25, 6.36, 49.07], [9.93, 3.79, 48.92], [1.55, 7.46, 48.02], [2.94, 5.24, 48.02], [0.38, 4.91, 46.67], [4.12, 2.68, 46.67], [2.25, 6.36, 45.79], [9.93, 3.8, 45.61], [0.99, 2.96, 44.76], [3.49, 4.62, 44.77], [3.49, 7.18, 43.95], [0.99, 5.52, 43.96], [9.93, 6.36, 43.11], [2.24, 3.79, 42.92], [4.12, 5.24, 42.05], [0.38, 7.47, 42.04], [3.04, 2.76, 40.7], [1.46, 4.83, 40.7], [9.93, 6.35, 39.82], [2.25, 3.79, 39.62], [3.52, 4.71, 38.78], [0.98, 2.87, 38.78], [0.98, 5.43, 38.0], [3.52, 7.27, 38.0], [2.25, 6.35, 37.16], [9.93, 3.79, 36.96], [1.46, 7.38, 36.08], [3.04, 5.32, 36.08], [0.39, 4.9, 34.71], [4.02, 2.71, 34.74], [2.15, 6.32, 33.89], [9.84, 3.74, 33.72], [1.08, 2.98, 32.94], [3.41, 4.64, 32.81], [3.65, 7.05, 31.71], [0.81, 5.5, 32.05], [10.0, 6.35, 30.85], [2.08, 3.85, 31.17], [3.9, 5.12, 29.67], [1.03, 6.2, 29.6], [3.0, 7.8, 52.6], [1.47, 10.01, 52.6], [9.94, 1.23, 51.64], [2.25, 8.91, 51.64], [3.55, 9.79, 50.75], [0.97, 8.03, 50.72], [0.92, 0.39, 49.89], [3.59, 2.07, 49.88], [2.25, 1.24, 49.07], [9.93, 8.91, 48.92], [1.55, 2.35, 48.02], [2.94, 0.13, 48.02], [0.38, 10.03, 46.67], [4.12, 7.8, 46.67], [2.25, 1.24, 45.79], [9.93, 8.92, 45.61], [0.99, 8.08, 44.76], [3.49, 9.74, 44.77], [3.49, 2.07, 43.95], [0.99, 0.4, 43.96], [9.93, 1.24, 43.11], [2.24, 8.91, 42.92], [4.12, 0.12, 42.05], [0.38, 2.35, 42.04], [3.04, 7.88, 40.7], [1.46, 9.94, 40.7], [9.93, 1.23, 39.82], [2.25, 8.91, 39.62], [3.52, 9.83, 38.78], [0.98, 7.99, 38.78], [0.98, 0.31, 38.0], [3.52, 2.15, 38.0], [2.25, 1.23, 37.16], [9.93, 8.91, 36.96], [1.46, 2.26, 36.08], [3.04, 0.2, 36.08], [0.43, 9.94, 34.72], [4.06, 7.79, 34.66], [2.27, 1.23, 33.87], [9.96, 8.83, 33.68], [1.05, 8.07, 32.84], [3.56, 9.76, 32.82], [3.5, 2.1, 32.0], [1.04, 0.43, 32.0], [9.91, 1.36, 31.25], [2.32, 9.17, 30.93], [4.03, 0.14, 30.15], [0.18, 2.6, 30.26], [8.12, 2.68, 52.6], [6.59, 4.89, 52.6], [4.82, 6.34, 51.64], [7.37, 3.79, 51.64], [8.67, 4.67, 50.75], [6.09, 2.91, 50.72], [6.04, 5.51, 49.89], [8.71, 7.19, 49.88], [7.37, 6.36, 49.07], [4.81, 3.79, 48.92], [6.67, 7.46, 48.02], [8.06, 5.24, 48.02], [5.5, 4.91, 46.67], [9.24, 2.68, 46.67], [7.37, 6.36, 45.79], [4.81, 3.8, 45.61], [6.11, 2.96, 44.76], [8.61, 4.62, 44.77], [8.61, 7.18, 43.95], [6.11, 5.52, 43.96], [4.81, 6.36, 43.11], [7.36, 3.79, 42.92], [9.24, 5.24, 42.05], [5.5, 7.47, 42.04], [8.16, 2.76, 40.7], [6.58, 4.83, 40.7], [4.81, 6.35, 39.82], [7.37, 3.79, 39.62], [8.64, 4.71, 38.78], [6.1, 2.87, 38.78], [6.1, 5.43, 38.0], [8.64, 7.27, 38.0], [7.37, 6.35, 37.16], [4.81, 3.79, 36.96], [6.57, 7.38, 36.08], [8.16, 5.32, 36.08], [5.5, 4.88, 34.66], [9.21, 2.72, 34.89], [7.5, 6.35, 33.88], [4.74, 3.79, 33.65], [6.04, 2.92, 32.84], [8.48, 4.56, 33.0], [8.75, 7.17, 32.11], [6.01, 5.4, 31.67], [4.76, 6.26, 30.74], [7.21, 3.8, 30.9], [8.99, 5.21, 30.3], [5.55, 7.39, 29.8], [8.12, 7.8, 52.6], [6.59, 10.01, 52.6], [4.82, 1.23, 51.64], [7.37, 8.91, 51.64], [8.67, 9.79, 50.75], [6.09, 8.03, 50.72], [6.04, 0.39, 49.89], [8.71, 2.07, 49.88], [7.37, 1.24, 49.07], [4.81, 8.91, 48.92], [6.67, 2.35, 48.02], [8.06, 0.13, 48.02], [5.5, 10.03, 46.67], [9.24, 7.8, 46.67], [7.37, 1.24, 45.79], [4.81, 8.92, 45.61], [6.11, 8.08, 44.76], [8.61, 9.74, 44.77], [8.61, 2.07, 43.95], [6.11, 0.4, 43.96], [4.81, 1.24, 43.11], [7.36, 8.91, 42.92], [9.24, 0.12, 42.05], [5.5, 2.35, 42.04], [8.16, 7.88, 40.7], [6.58, 9.94, 40.7], [4.81, 1.23, 39.82], [7.37, 8.91, 39.62], [8.64, 9.83, 38.78], [6.1, 7.99, 38.78], [6.1, 0.31, 38.0], [8.64, 2.15, 38.0], [7.37, 1.23, 37.16], [4.81, 8.91, 36.96], [6.57, 2.26, 36.08], [8.16, 0.2, 36.08], [5.57, 9.96, 34.74], [9.23, 7.74, 34.76], [7.32, 1.26, 33.88], [4.84, 8.88, 33.66], [6.15, 8.03, 32.83], [8.62, 9.73, 32.89], [8.9, 2.14, 32.42], [6.13, 0.44, 31.99], [4.81, 1.27, 31.14], [7.57, 8.83, 31.23], [8.7, 0.56, 30.36], [5.49, 2.39, 30.09]], "largest_force_eV_per_A": 0.069}, "notes_on_the_results": {"warnings": ["Bi₄Si₃O₁₂'s bare levels, and so the dipole, are those of its partly filled plane, and may be far from a real surface's. So may the line-up, where the crystals hardly bond.", "The joined cell has rearranged, moving an atom of O in BiVO₄ by 1.5 Å, and another search could end elsewhere.", "Alone, the slab of Bi₄Si₃O₁₂ has rearranged, moving an atom of O by 1.6 Å. Its bare levels are that slab's, and the work is measured against it.", "The comparison with measurements had no search of the whole zone, and took every spin–orbit shift from r²SCAN, so it doesn't test how the edges of Bi₄Si₃O₁₂ and BiVO₄ are found here."]}, "run_times": ["structure search with the learned potential PET-MAD and D3 (344 atoms): 1,794 s on 16 vCPUs (AMD EPYC).", "r²SCAN+rVV10 potentials and edges of a bulk crystal in our DFT code, 2 runs (24 to 38 atoms): 9 to 25 s each on 16 vCPUs (AMD EPYC).", "HSE06 band edges of a bulk crystal in our DFT code, 2 runs (24 to 38 atoms): 12 to 42 s each on 60 vCPUs (AMD EPYC).", "r²SCAN+rVV10 relaxation of a slab in our DFT code, 3 runs (152 to 344 atoms): 242 to 1,100 s each on 16 vCPUs (AMD EPYC, Intel Xeon).", "r²SCAN+rVV10 single point of a slab in our DFT code, 3 runs (152 to 344 atoms): 88 to 533 s each on 16 vCPUs (AMD EPYC, Intel Xeon).", "HSE06 band edges of Bi₄Si₃O₁₂, at listed points and over the zone, in our DFT code (38 atoms): 83 s on 16 vCPUs (Intel Xeon).", "HSE06 band edges of Bi₄Si₃O₁₂ over the zone, without and with spin–orbit coupling, each started from r²SCAN, in our DFT code (38 atoms): 3,776 s on 16 vCPUs (Intel Xeon).", "HSE06 band edges of BiVO₄, at listed points and over the zone, in our DFT code (24 atoms): 27 s on 16 vCPUs (AMD EPYC).", "HSE06 band edges of BiVO₄ over the zone, without and with spin–orbit coupling, each started from r²SCAN, in our DFT code (24 atoms): 334 s on 16 vCPUs (Intel Xeon)."]}